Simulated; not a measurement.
{"reaction": "MoOF4 + C6H5OH → MoO(OC6H5)F3 + HF", "site": "C6H5OH stands for a phenolic hydroxyl. The surface is an oxidised carbon mask, or a resist.", "what": "Exchange. It breaks Mo–F and H–O, and makes Mo–O and H–F.", "about": "In area-selective deposition, unwanted growth often starts at a few sites or flaws of the surface that should stay bare. This is one first reaction at such a site, of a precursor, a fragment of one, an inhibitor, a co-reactant or a by-product. The second reactant is a small molecule that stands for one site of a surface, and its other groups only cap the bonds that would go on into the solid. It's free in the gas, so it lacks the solid's stiffness, crowding and neighbouring sites, and a cap that bends round and binds can set a value or a trend. Each molecule is taken as a monomer, though some dimerise, as many of Al's do. The entropies and rates are those of two free molecules, so they don't give a chance of sticking to a surface. The reaction was listed by rule, so the same pair may react faster in another way, and its molecules may never have been made. A complex may be held by a cap, and needn't be the lowest. Formulas show which atoms were joined at the start, and no multiple bonds.", "method": {"program": "PySCF 2.15.1, in Gaussian basis sets with density fitting. Elements beyond Kr have scalar-relativistic core potentials, and lighter ones no relativity.", "search": "The learned potential OrbMol-v2 searched each molecule's shapes, conformers and spins. It sought the path from random guesses with the bonds half made, and by drawing the free molecules together, and followed each saddle down on both sides. Isomers of one complex are taken to interconvert freely.", "structures": "The lowest few forms of each molecule and the lowest path's saddles were relaxed in ωB97X-D3(BJ), in def2-TZVP with def2-SVP on C and H. So were that path's intermediates, and the reactants' complex and the deepest one where the potential binds them by over 34 kJ/mol, in one whole spin. That functional also gave the harmonic vibrations (by finite differences), the dipoles, the Mayer bond orders and the Hirshfeld charges, whose free atoms are spherical, spin-restricted Hartree–Fock ones.", "energies": "Single points on those structures in def2-TZVPD, with no counterpoise correction. ωB97M-V is the main method, and each molecule has the spin that is lowest in it. Open shells are unrestricted, and so is a singlet saddle, pair's complex or molecule with a partly filled d shell, where ωB97X-D3(BJ) finds that lower. Those states were tested for stability only in that functional, from which the others start. The d⁰ molecules of Cr, Ru and Os were tested too, unless a doubt says otherwise, but are taken as open shells only where all four functionals prefer that by 8 kJ/mol or more, since exact exchange favours it. Other singlet molecules are restricted and untested. r²SCAN has no exact exchange, and usually puts barriers too low. Spin–orbit coupling is left out, but for the levels of free O, OH and halogen atoms, which are from separate first-order PBE0 runs in our DFT code.", "thermal_terms": "Ideal gases at 1 bar, of rigid rotors with unscaled harmonic vibrations, each in one conformer. The entropy of modes under about 100 cm⁻¹ is damped by Grimme's formula. All the methods share these terms.", "rates": "Transition-state theory from the free reactants over each saddle, with Eckart's tunnelling. That is in series with their meeting, as hard spheres 5 Å across, and with the products' parting, by detailed balance with such a meeting (or for a single product, with its falling apart at kT/h). They're forward rates, in the limit of high pressure, with any complex in a steady state. An error of 10 kJ/mol changes one eightfold at 300 °C. The shared entropies' error can be tenfold too, and isn't in the spread."}, "known_errors": ["Against measurements on small molecules, ωB97M-V missed three of our five marks. Its reaction enthalpies are off by 7 kJ/mol on average (8%) in 27 cases with no transition metal, which passed, and by 20 (24%) in 14 with one, which missed. Its 16 rates of abstraction are off threefold on average, which passed. Its 12 other rates are off twentyfold, and their changes between like cases by 106%, which missed. The worst are its only two of transition metals: Ti(NMe2)4 with NH3 is ten million times too slow, for no known reason, and Fe(CO)4 with H2, which changes spin, 20,000 times too fast. Its 20 activation energies are off by 7 kJ/mol (42%), which missed. In that order CCSD(T), which lacks that Ti case, is off by 6%, 16%, elevenfold, eightfold and 21%. Four more cases have no calculated rate. Nearly all the rates are of silanes and germanes, and none is of Mo, W, Ru, Rh or Ir, nor of an exchange between centres, a silylation, an addition to an oxo or a transfer of O.", "In 47 random cases with a rate, most of them small, a separate search from other random starts gave one over ten times higher in 1 (2%), by 300,000 times, and over ten times lower in 2.", "DFT refines only the potential's lowest saddle for a stage, unless that fails. ", "No site's model was checked against a measurement on a surface. So a small difference between two sites may be chance."], "molecules": {"MoOF4": {"spin": "singlet", "reacting_bonds": ["Mo–F 1.84 Å, order 0.90"], "charges_e": ["Mo +1.13"], "dipole_D": 0.24, "symmetry_number": 4}, "C6H5OH": {"spin": "singlet", "reacting_bonds": ["H–O 0.96 Å, order 0.96"], "dipole_D": 1.35, "symmetry_number": 1}, "MoO(OC6H5)F3": {"spin": "singlet", "reacting_bonds": ["Mo–O 1.85 Å, order 1.00"], "charges_e": ["Mo +1.06"], "dipole_D": 4.13, "symmetry_number": 1}, "HF": {"spin": "singlet", "reacting_bonds": ["H–F 0.93 Å, order 0.97"], "dipole_D": 1.9, "symmetry_number": 1}}, "reaction_enthalpy_at_298_K_kJ_mol": {"ωB97M-V": 6.5, "PW6B95-D3(BJ)": -5.9, "PBE0-D3(BJ)": -4.3, "r²SCAN-D4": -0.4, "range": "12.4 kJ/mol, of values near zero", "signs": "differ"}, "of_which_zero_point_kJ_mol": -7.8, "reaction_entropy_at_298_K_J_mol_K": -14.3, "ωB97M-V_reaction_free_energy_at_1_bar_kJ_mol": {"100 °C": 12.7, "200 °C": 15.4, "300 °C": 18.0, "400 °C": 20.7}, "paths": [{"whole_spin": "singlet", "tries": 168, "path": "The lowest found. A lower one may exist.", "stages": [{"saddle_between": "the reactants' complex and the products' complex, by descents on the potential, whose saddle is like this one", "imaginary_mode_cm-1": "699i", "enthalpy_over_the_free_reactants_at_298_K_kJ_mol": {"ωB97M-V": 18.7, "PW6B95-D3(BJ)": 21.2, "PBE0-D3(BJ)": 17.7, "r²SCAN-D4": 10.4, "range": "10.8 kJ/mol, 64% of their mean size", "signs": "agree"}, "of_which_zero_point_kJ_mol": -6.3, "entropy_at_298_K_J_mol_K": -172.3, "parting": ["Mo–F 2.20 Å, order 0.42", "H–O 1.18 Å, order 0.49"], "forming": ["Mo–O 2.06 Å, order 0.62", "H–F 1.18 Å, order 0.45"], "charge_on_the_first_reactants_atoms_e": -0.08, "structure_Å": "Mo 0.00 0.00 0.00; F -1.70 0.64 -0.15; F 0.89 1.43 -1.41; F 0.42 1.36 1.17; F -0.13 -0.97 -1.55; O -0.08 -1.22 1.08; O 2.04 -0.11 -0.28; H 1.81 0.81 -0.98; C 3.01 -0.04 0.72; C 3.26 -1.17 1.48; H 2.70 -2.09 1.29; C 4.24 -1.11 2.47; H 4.45 -1.99 3.08; C 4.94 0.08 2.70; H 5.70 0.12 3.48; C 4.67 1.21 1.92; H 5.21 2.14 2.10; C 3.69 1.16 0.93; H 3.46 2.04 0.32"}], "lowest_complexes_found": [{"what": "the reactants' complex", "enthalpy_over_the_free_reactants_at_298_K_kJ_mol": {"ωB97M-V": -60.1, "PW6B95-D3(BJ)": -55.4, "PBE0-D3(BJ)": -52.5, "r²SCAN-D4": -56.3, "range": "7.6 kJ/mol, 14% of their mean size", "signs": "agree"}, "entropy_at_298_K_J_mol_K": -156.5, "parting": ["Mo–F 1.86 Å, order 0.87", "H–O 0.97 Å, order 0.93"], "forming": ["Mo–O 2.43 Å, order 0.24", "H–F 2.45 Å, order 0.00"], "charge_on_the_first_reactants_atoms_e": -0.15}]}], "rates": {"°C": [100, 200, 300, 400], "log10_rate_constant_cm3_per_molecule_and_s": {"ωB97M-V": [-18.0, -17.4, -17.0, -16.7], "PW6B95-D3(BJ)": [-18.3, -17.7, -17.2, -16.9], "PBE0-D3(BJ)": [-17.9, -17.3, -16.9, -16.6], "r²SCAN-D4": [-16.8, -16.5, -16.3, -16.1], "range": [1.5, 1.2, 0.9, 0.8]}, "ωB97M-V_log10_chance_per_collision": [-8.4, -7.9, -7.6, -7.3], "ωB97M-V_limited_at_300_°C_by": "a saddle", "ωB97M-V_tunnelling_factor_at_the_highest_saddle": [1.4, 1.2, 1.2, 1.1]}, "run_times": ["search over shapes, conformers and spins, with the learned potential OrbMol-v2, 4 runs (2 to 17 atoms): 12 to 119 s each on 4 vCPUs (AMD EPYC).", "ωB97X-D3(BJ) relaxations and vibrations, and single points in four functionals, in PySCF (6 atoms): 175 s on 8 vCPUs (AMD EPYC).", "ωB97X-D3(BJ) relaxations and vibrations, and single points in four functionals, in PySCF, 2 runs (2 to 13 atoms): 10 to 454 s each on 4 vCPUs (AMD EPYC, Intel Xeon).", "ωB97X-D3(BJ) relaxations and vibrations, and single points in four functionals, in PySCF (17 atoms): 1,486 s on 16 vCPUs (AMD EPYC).", "search for a reaction's path, with the learned potential OrbMol-v2, 2 runs (19 atoms): 698 to 799 s each on 16 vCPUs (AMD EPYC).", "ωB97X-D3(BJ) saddle search and vibrations, and single points in four functionals, in PySCF (19 atoms): 1,625 s on 16 vCPUs (AMD EPYC).", "ωB97X-D3(BJ) relaxation of a complex, its vibrations, and single points in four functionals, in PySCF (19 atoms): 2,086 s on 16 vCPUs (AMD EPYC)."]}